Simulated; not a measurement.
{"material": "Cmc2₁ Ag₂GeS₃(100) on I4/mmm Pr₂O₂Te(101)", "family": "junctions of semiconductors and insulators", "design": {"substrate": "Pr2O2Te", "film": "Ag2GeS3", "fit": 1}, "method": "One abrupt interface between two stoichiometric slabs in vacuum, at 0 K, with the film strained to the substrate. Indices are on the axes of each space group's standard setting. Each crystal was relaxed beforehand in r²SCAN+rVV10 in VASP. The learned potential PET-MAD ranked its faces and endings, and with D3 chose the arrangement, and but for magnetic metals and some other magnets set the film's thinning and inner displacements and each slab's far face, which DFT holds as they are. r²SCAN+rVV10 in our DFT code (PAW, 480 eV, dipole correction) relaxed up to 6 Å on each side of the interface, and the same atoms of each slab alone, for up to three pairs of endings. The values are those of the pair with the highest work of separation less the cost of its two cuts, which is the potential's less what the bare slabs gain in DFT. Band edges are those of the unstrained bulk crystals in HSE06, plus any spin–orbit shift from r²SCAN in VASP, lined up by the atoms' potentials in each slab's middle, and followed to the interface along any field there.", "check_against_measurements": {"summary": "The valence offsets were compared with published measurements on 103 pairs, whatever face was measured, and the conduction offsets on 40, many of them derived from measured gaps. They were 0.91 and 0.93 eV off (root mean square). Half of the valence offsets were within 0.38 eV, but 19 missed by over 1 eV, and the worst by 3.9 eV. Sorted afterwards, those with a face that is said to be made neutral by a partly filled plane, or with a warning of a field, did no better than predicting no change, and those with a gap of over 6 eV were about 1.2 eV off. The work and the dipole are unchecked. About a fifth of the library was added after this comparison: most of its magnets, ordered alloys and semimetals, every crystal of over 24 atoms, and those with Pr, Nd or a noble gas.", "properties": {"valence offset": {"bar": "missed, with a mean error in a change of 0.92 eV, against a bar of 0.35 and 1.76 for predicting no change", "least_change_taken_as_resolved": "0.95 eV"}, "conduction offset": {"bar": "missed, with a mean error in a change of 0.70 eV, against a bar of 0.35 and 1.42 for predicting no change", "least_change_taken_as_resolved": "0.95 eV"}}}, "warnings": ["The 4f electrons of Pr are held in the core, as for a trivalent atom, by pslibrary's PAW files with an added f projector that was set by agreement with VASP.", "In real Pr₂O₂Te, 4f levels can lie inside this gap, which may then be narrower, and neither code has them.", "Nothing tests how far the two crystals would react in time, or whether this interface could be grown. Other faces, endings or oxygen contents can give very different values."], "caution": "Some of these results are doubtful; see the notes after them.", "substrate": {"formula": "Pr2O2Te", "space_group": "I4/mmm", "lattice_lengths_A": [4.078, 4.078, 12.969], "face": "(101)", "cells_in_the_ending": 1, "outer_planes_before_relaxing": "Pr, O at 0.4 Å, Te at 1.3 Å, O at 2.3 Å", "on_the_relaxed_bare_face": "each element's outermost atom lies at a depth of 0.0 Å for Pr, 0.1 Å for O and 1.1 Å for Te", "hse06_gap_eV": 2.25, "r2scan_rvv10_gap_without_spin_orbit_coupling_eV": 2.06, "spin_orbit_coupling_included": true, "bare_ionisation_energy_eV": 3.15, "bare_electron_affinity_eV": 0.9}, "film": {"formula": "Ag2GeS3", "space_group": "Cmc2_1", "lattice_lengths_A": [11.71, 6.995, 6.43], "face": "(100)", "cells_in_the_ending": 1, "outer_planes_before_relaxing": "Ag₂S₂, Ge₂S₂ at 1.8 Å", "on_the_relaxed_bare_face": "each element's outermost atom lies at a depth of 0.0 Å for S, 0.4 Å for Ag and 1.9 Å for Ge", "note": "The lattice lengths are the unstrained crystal's, and the bare levels the strained film's.", "hse06_gap_eV": 1.62, "r2scan_rvv10_gap_without_spin_orbit_coupling_eV": 0.92, "spin_orbit_coupling_included": true, "bare_ionisation_energy_eV": 5.99, "bare_electron_affinity_eV": 4.37}, "fit": "2 cells of Ag₂GeS₃(100) on 3 of Pr₂O₂Te(101), with [011] along [1-3-1], in 83.2 Å² and 171 atoms; the film is strained by −2.8% and −4.9% in the plane and +5.0% along its normal", "values": {"valence_offset_eV": -0.45, "conduction_offset_eV": -1.08, "work_of_separation_J_per_m2": 1.0, "shortest_distance_across_A": 2.29, "interface_dipole_eV": 2.39, "alignment": "staggered (type II), with the lower conduction edge in Ag₂GeS₃ and the higher valence edge in Pr₂O₂Te"}, "standard_errors": {}, "definitions": {"valence_offset_eV": "The film's valence edge less the substrate's.", "conduction_offset_eV": "The film's conduction edge less the substrate's.", "work_of_separation_J_per_m2": "The energy to part the interface into two relaxed slabs, with the film still strained.", "shortest_distance_across_A": "The shortest distance between an atom of the substrate and one of the film.", "interface_dipole_eV": "How far joining raises the film's levels against the substrate's, from where a common vacuum level puts them."}, "search": ["the learned potential PET-MAD, with D3's dispersion, relaxed 32 placings, and has a work of separation of 0.90 J/m² for this one", "Pr₂O₂Te ends, before relaxing and in one cell of its face, in Pr, O at 0.4 Å, Te at 1.3 Å, O at 2.3 Å", "Ag₂GeS₃ ends, before relaxing and in one cell of its face, in Ag₂S₂, Ge₂S₂ at 1.8 Å", "the potential has no spin, and was given La in place of Pr"], "other_endings": [], "bonding": "shortest distance across 2.29 Å (Ag–O, the film's atom first); contacts within 1.17 times their covalent radii and 0.7 Å of both atoms' shortest: Ag–O 2.4 per nm² at 2.29–2.42 Å, Ag–Te 4.8 per nm² at 2.81–3.00 Å, S–Pr 7.2 per nm² at 2.93–3.46 Å, Ag–Pr 1.2 per nm² at 3.49 Å", "structure": {"cell_A": [[-6.118, -6.798, 0.0], [6.118, -6.798, 0.0], [0.0, 0.0, 56.0]], "symbols": "Pr O Te O Pr Pr O Te O Pr Pr O Te O Pr Pr O Te O Pr Pr O Te O Pr Pr O Te O Pr Pr O Te O Pr Pr O Te O Pr Pr O Te O Pr Pr O Te O Pr Pr O Te O Pr Pr O Te O Pr Pr O Te O Pr Pr O Te O Pr Pr O Te O Pr S S Ag Ag Ge Ge S S Ag Ag S S S S Ag Ag Ge Ge S S Ag Ag S S S S Ag Ag Ge Ge S S Ag Ag S S S S Ag Ag Ge Ge S S Ag Ag S S S S Ag Ag Ge Ge S S Ag Ag S S S S Ag Ag Ge Ge S S Ag Ag S S S S Ag Ag Ge Ge S S Ag Ag S S S S Ag Ag Ge Ge S S Ag Ag S S", "substrate_atoms": 75, "positions_from_the_learned_potential_A": [[-2.04, -6.39, 6.86], [-0.0, -5.38, 6.99], [4.08, -8.83, 7.92], [-2.04, -5.68, 8.97], [0.0, -4.5, 9.23], [-0.0, -0.62, 10.61], [0.0, -6.23, 10.91], [-2.04, -3.13, 11.91], [-0.0, -0.03, 12.88], [0.0, -5.71, 13.23], [-0.0, -1.77, 14.47], [4.08, -7.44, 14.82], [-2.04, -4.35, 15.8], [-0.0, -1.26, 16.77], [4.08, -6.93, 17.12], [-0.0, -3.0, 18.36], [4.08, -8.67, 18.71], [-2.04, -5.57, 19.69], [-0.01, -2.46, 20.66], [4.08, -8.11, 21.02], [-0.02, -4.18, 22.31], [-2.06, -3.02, 22.69], [-1.98, -6.76, 23.71], [0.03, -3.5, 24.54], [-2.01, -2.45, 24.98], [2.04, -6.39, 6.86], [4.08, -5.38, 6.99], [-4.08, -8.83, 7.92], [2.04, -5.68, 8.97], [-2.04, -11.3, 9.23], [-2.04, -7.42, 10.61], [4.08, -6.23, 10.91], [2.04, -3.13, 11.91], [-2.04, -6.83, 12.88], [4.08, -5.71, 13.23], [-2.04, -8.57, 14.47], [-4.08, -7.44, 14.82], [2.04, -4.35, 15.8], [-2.04, -8.06, 16.77], [-4.08, -6.93, 17.12], [-2.04, -9.79, 18.36], [-4.08, -8.67, 18.71], [2.04, -5.57, 19.69], [-2.02, -9.23, 20.67], [-4.1, -8.1, 21.01], [-2.02, -10.97, 22.28], [2.02, -3.03, 22.56], [2.07, -6.73, 23.52], [-2.08, -10.23, 24.48], [2.02, -2.47, 24.85], [-0.0, -13.19, 6.86], [-4.08, -5.38, 6.99], [0.0, -8.83, 7.92], [0.0, -12.47, 8.97], [2.04, -11.3, 9.23], [2.04, -7.42, 10.61], [-4.08, -6.23, 10.91], [-0.0, -9.93, 11.91], [2.04, -6.83, 12.88], [-4.08, -5.71, 13.23], [2.04, -8.57, 14.47], [-0.0, -7.44, 14.82], [-0.0, -11.15, 15.8], [2.04, -8.06, 16.77], [0.0, -6.93, 17.12], [2.04, -9.79, 18.36], [-0.0, -8.67, 18.71], [-0.0, -12.37, 19.69], [2.04, -9.28, 20.69], [0.02, -8.12, 21.02], [2.05, -10.99, 22.39], [0.04, -9.82, 22.67], [-0.03, -13.56, 23.57], [2.05, -10.3, 24.67], [-0.02, -9.31, 24.97], [-1.32, -7.61, 49.14], [1.75, -11.0, 49.13], [0.73, -8.85, 48.72], [-2.29, -2.99, 48.7], [1.15, -11.75, 47.17], [-1.91, -6.88, 47.17], [-1.13, -11.55, 47.1], [1.92, -7.08, 47.11], [-1.95, -3.23, 45.13], [1.1, -8.6, 45.14], [1.82, -10.92, 45.25], [-1.25, -7.7, 45.26], [-1.42, -11.26, 42.94], [1.64, -7.38, 42.94], [1.02, -11.79, 42.98], [4.07, -6.85, 42.98], [1.1, -8.25, 41.03], [-1.96, -10.4, 41.02], [-1.2, -8.26, 41.02], [1.87, -10.39, 41.03], [4.07, -6.84, 39.07], [1.03, -11.8, 39.07], [1.64, -7.39, 39.1], [-1.41, -11.25, 39.1], [-1.42, -7.86, 36.79], [1.64, -10.78, 36.79], [1.02, -8.39, 36.83], [-2.05, -3.45, 36.83], [1.1, -11.64, 34.88], [-1.96, -7.0, 34.87], [-1.2, -11.66, 34.87], [1.87, -6.99, 34.88], [-2.04, -3.44, 32.92], [1.03, -8.4, 32.92], [1.64, -10.79, 32.95], [-1.41, -7.85, 32.95], [-1.56, -11.13, 30.62], [1.67, -7.27, 30.67], [0.75, -12.14, 30.91], [4.22, -6.84, 30.63], [1.26, -8.29, 28.81], [-1.83, -10.37, 28.6], [-1.07, -8.22, 28.55], [1.95, -10.44, 29.12], [3.95, -5.79, 25.34], [1.91, -11.46, 26.67], [1.93, -7.57, 26.86], [-0.78, -11.52, 27.1], [4.79, -7.61, 49.14], [1.75, -4.2, 49.13], [0.73, -2.06, 48.72], [-2.29, -9.78, 48.7], [1.15, -4.95, 47.17], [4.21, -6.88, 47.17], [-1.13, -4.75, 47.1], [-4.19, -7.08, 47.11], [-1.95, -10.03, 45.13], [1.1, -1.8, 45.14], [1.82, -4.13, 45.25], [4.87, -7.7, 45.26], [-1.42, -4.46, 42.94], [-4.48, -7.38, 42.94], [1.02, -4.99, 42.98], [-2.05, -6.85, 42.98], [1.1, -1.45, 41.03], [-1.96, -3.6, 41.02], [-1.2, -1.46, 41.02], [1.87, -3.59, 41.03], [-2.04, -6.84, 39.07], [1.03, -5.0, 39.07], [-4.47, -7.39, 39.1], [-1.41, -4.45, 39.1], [4.7, -7.86, 36.79], [1.64, -3.98, 36.79], [1.02, -1.59, 36.83], [-2.05, -10.25, 36.83], [1.1, -4.85, 34.88], [4.16, -7.0, 34.87], [-1.2, -4.86, 34.87], [-4.25, -6.99, 34.88], [-2.04, -10.23, 32.92], [1.03, -1.6, 32.92], [1.64, -3.99, 32.95], [4.71, -7.85, 32.95], [-1.06, -4.45, 30.8], [-4.27, -7.55, 30.61], [1.43, -4.8, 30.3], [-1.87, -6.78, 30.62], [1.15, -1.48, 28.69], [-1.88, -3.56, 29.02], [-1.15, -1.45, 28.64], [2.01, -3.54, 28.12], [-2.08, -6.94, 26.56], [0.36, -5.82, 25.57], [-4.58, -7.17, 26.85], [-1.38, -4.51, 27.1]], "relaxed_positions_A": [[-2.04, -6.39, 6.86], [0.0, -5.38, 6.99], [4.08, -8.83, 7.92], [-2.04, -5.68, 8.97], [0.0, -4.5, 9.23], [-0.0, -0.62, 10.61], [0.0, -6.23, 10.91], [-2.04, -3.13, 11.91], [0.0, -0.03, 12.88], [0.0, -5.71, 13.23], [0.0, -1.77, 14.47], [4.08, -7.44, 14.82], [-2.04, -4.35, 15.8], [0.0, -1.26, 16.77], [4.08, -6.93, 17.12], [0.0, -3.0, 18.36], [4.08, -8.67, 18.71], [-2.04, -5.57, 19.69], [-0.01, -2.49, 20.66], [4.08, -8.14, 21.01], [-0.0, -4.18, 22.31], [-2.05, -3.05, 22.67], [-1.96, -6.76, 23.64], [0.04, -3.55, 24.58], [-2.02, -2.47, 24.92], [2.04, -6.39, 6.86], [4.08, -5.38, 6.99], [-4.08, -8.83, 7.92], [2.04, -5.68, 8.97], [-2.04, -11.3, 9.23], [-2.04, -7.42, 10.61], [4.08, -6.23, 10.91], [2.04, -3.13, 11.91], [-2.04, -6.83, 12.88], [4.08, -5.71, 13.23], [-2.04, -8.57, 14.47], [-4.08, -7.44, 14.82], [2.04, -4.35, 15.8], [-2.04, -8.06, 16.77], [-4.08, -6.93, 17.12], [-2.04, -9.79, 18.36], [-4.08, -8.67, 18.71], [2.04, -5.57, 19.69], [-2.03, -9.25, 20.67], [-4.1, -8.12, 20.99], [-2.03, -10.97, 22.29], [2.03, -3.04, 22.56], [2.09, -6.76, 23.44], [-2.09, -10.26, 24.51], [2.02, -2.44, 24.81], [0.0, -13.19, 6.86], [-4.08, -5.38, 6.99], [0.0, -8.83, 7.92], [0.0, -12.47, 8.97], [2.04, -11.3, 9.23], [2.04, -7.42, 10.61], [-4.08, -6.23, 10.91], [0.0, -9.93, 11.91], [2.04, -6.83, 12.88], [-4.08, -5.71, 13.23], [2.04, -8.57, 14.47], [0.0, -7.44, 14.82], [0.0, -11.15, 15.8], [2.04, -8.06, 16.77], [0.0, -6.93, 17.12], [2.04, -9.79, 18.36], [0.0, -8.67, 18.71], [0.0, -12.37, 19.69], [2.04, -9.31, 20.68], [0.02, -8.14, 21.0], [2.04, -11.0, 22.38], [0.03, -9.84, 22.66], [-0.03, -13.58, 23.52], [2.05, -10.34, 24.66], [-0.01, -9.31, 24.92], [-1.35, -7.57, 49.12], [1.72, -10.97, 49.11], [0.7, -8.82, 48.7], [-2.32, -2.95, 48.68], [1.13, -11.71, 47.14], [-1.93, -6.84, 47.15], [-1.15, -11.51, 47.08], [1.9, -7.05, 47.09], [-1.98, -3.19, 45.11], [1.08, -8.56, 45.12], [1.79, -10.89, 45.23], [-1.27, -7.67, 45.23], [-1.44, -11.22, 42.92], [1.61, -7.34, 42.92], [1.0, -11.75, 42.96], [4.05, -6.81, 42.95], [1.07, -8.21, 41.0], [-1.98, -10.36, 41.0], [-1.22, -8.22, 41.0], [1.84, -10.35, 41.0], [4.05, -6.8, 39.04], [1.0, -11.76, 39.04], [1.62, -7.35, 39.08], [-1.43, -11.21, 39.08], [-1.44, -7.83, 36.77], [1.61, -10.74, 36.77], [1.0, -8.35, 36.81], [-2.07, -3.41, 36.8], [1.07, -11.61, 34.85], [-1.98, -6.96, 34.85], [-1.22, -11.62, 34.85], [1.84, -6.95, 34.85], [-2.07, -3.4, 32.9], [1.0, -8.36, 32.89], [1.62, -10.75, 32.93], [-1.43, -7.82, 32.93], [-1.57, -11.12, 30.61], [1.64, -7.24, 30.64], [0.72, -12.15, 30.93], [4.19, -6.83, 30.59], [1.24, -8.28, 28.78], [-1.83, -10.34, 28.59], [-1.09, -8.18, 28.51], [1.94, -10.42, 29.1], [3.92, -5.79, 25.35], [1.94, -11.49, 26.64], [1.9, -7.56, 26.82], [-0.77, -11.49, 27.09], [4.77, -7.57, 49.12], [1.72, -4.17, 49.11], [0.7, -2.02, 48.7], [-2.32, -9.75, 48.68], [1.13, -4.91, 47.14], [4.18, -6.84, 47.15], [-1.15, -4.71, 47.08], [-4.22, -7.05, 47.09], [-1.98, -9.99, 45.11], [1.08, -1.76, 45.12], [1.79, -4.09, 45.23], [4.85, -7.67, 45.23], [-1.44, -4.43, 42.92], [-4.51, -7.34, 42.92], [1.0, -4.95, 42.96], [-2.07, -6.81, 42.95], [1.07, -1.41, 41.0], [-1.98, -3.56, 41.0], [-1.22, -1.42, 41.0], [1.84, -3.55, 41.0], [-2.07, -6.8, 39.04], [1.0, -4.96, 39.04], [-4.5, -7.35, 39.08], [-1.43, -4.42, 39.08], [4.68, -7.83, 36.77], [1.61, -3.94, 36.77], [1.0, -1.55, 36.81], [-2.07, -10.21, 36.8], [1.07, -4.81, 34.85], [4.13, -6.96, 34.85], [-1.22, -4.82, 34.85], [-4.28, -6.95, 34.85], [-2.07, -10.2, 32.9], [1.0, -1.56, 32.89], [1.62, -3.95, 32.93], [4.68, -7.82, 32.93], [-1.09, -4.42, 30.79], [-4.28, -7.54, 30.59], [1.36, -4.77, 30.25], [-1.89, -6.75, 30.59], [1.14, -1.49, 28.67], [-1.9, -3.52, 29.0], [-1.16, -1.41, 28.6], [2.02, -3.55, 28.09], [-2.02, -6.89, 26.45], [0.49, -5.7, 25.6], [-4.54, -7.18, 26.84], [-1.38, -4.46, 27.09]], "largest_force_eV_per_A": 0.052}, "notes_on_the_results": {"warnings": ["The joined cell has rearranged, moving an atom of Ag in Ag₂GeS₃ by 1.7 Å, and another search could end elsewhere."]}, "run_times": ["structure search with the learned potential PET-MAD and D3 (171 atoms): 333 s on 16 vCPUs (AMD EPYC).", "r²SCAN+rVV10 potentials and edges of a bulk crystal in our DFT code, 2 runs (5 to 12 atoms): 6 to 7 s each on 16 vCPUs (AMD EPYC).", "HSE06 band edges of a bulk crystal in our DFT code (5 atoms): 37 s on 16 vCPUs (Intel Xeon).", "HSE06 band edges of a bulk crystal in our DFT code (12 atoms): 14 s on 16 vCPUs (AMD EPYC).", "r²SCAN+rVV10 relaxation of a slab in our DFT code, 3 runs (75 to 171 atoms): 52 to 526 s each on 16 vCPUs (AMD EPYC).", "r²SCAN+rVV10 single point of a slab in our DFT code (171 atoms): 409 s on 60 vCPUs (AMD EPYC).", "r²SCAN+rVV10 single point of a slab in our DFT code, 2 runs (75 to 96 atoms): 116 to 165 s each on 16 vCPUs (AMD EPYC, Intel Xeon)."]}